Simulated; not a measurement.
{"material": "Pn-3m SiC₂N₄(110) on F-43m GaP(110)", "family": "junctions of semiconductors and insulators", "design": {"substrate": "GaP", "film": "SiC2N4", "fit": 1}, "method": "Our DFT code. r²SCAN+rVV10 with PAW at 480 eV and a dipole correction, on two stoichiometric slabs that meet at one interface, in vacuum. A metal's slab is about 12 Å thick, and another's about 18 to 22 Å, or less in the densest crystals. The learned potential PET-MAD, with D3, thins the strained film, relaxes each slab's far face, and searches the placings of a few stored endings. It moves a magnetic metal, and some other magnets, only as a whole, and those thin as a usual metal does. For up to three pairs of endings, DFT then relaxes up to 6 Å on each side of the interface, with the rest of the film rigid, and the same atoms of each slab alone. The values are those of the pair with the highest work of separation less the cost of its two cuts, which is the potential's less what the bare slabs gain in DFT. Band edges are the unstrained bulk crystals' in HSE06, plus spin–orbit shifts from r²SCAN in VASP where an element is as heavy as Cu (in a magnet, only with Se, Br, Te or I). They are lined up by the atoms' potentials in each slab's middle, and followed to the interface along any field there. Where a metal's carriers enter r²SCAN's own bands, they are read just behind the relaxed atoms. The crystals were relaxed once beforehand in VASP's r²SCAN+rVV10, and PET-MAD ranked their faces.", "check_against_measurements": {"summary": "The valence offsets were compared with published measurements on 103 pairs, whatever face was measured, and the conduction offsets on 40, many of them derived from measured gaps. They were 0.91 and 0.93 eV off (root mean square). Half of the valence offsets were within 0.38 eV, but 19 missed by over 1 eV, and the worst by 3.9 eV. Sorted afterwards, those with a face that is said to be made neutral by a partly filled plane, or with a warning of a field, did no better than predicting no change, and those with a gap of over 6 eV were about 1.2 eV off. The work and the dipole are unchecked. About a fifth of the library was added after this comparison: most of its magnets, ordered alloys and semimetals, every crystal of over 24 atoms, and those with Pr, Nd or a noble gas.", "properties": {"valence offset": {"bar": "missed, with a mean error in a change of 0.92 eV, against a bar of 0.35 and 1.76 for predicting no change", "least_change_taken_as_resolved": "0.95 eV"}, "conduction offset": {"bar": "missed, with a mean error in a change of 0.70 eV, against a bar of 0.35 and 1.42 for predicting no change", "least_change_taken_as_resolved": "0.95 eV"}}}, "known_limit": "Our DFT code often warns that a k-mesh, which is shifted off Γ, lacks the crystal's symmetry. For 107 bulk crystals with that warning, the HSE06 gaps were within 0.1 eV of VASP's. Its effect on the slabs is untested.", "no_result": "In the learned potential PET-MAD the two crystals' atoms mix at once, so the search found no abrupt interface.", "run_times": ["r²SCAN+rVV10 potentials and edges of a bulk crystal in our DFT code, 2 runs (2 to 14 atoms): 3 to 5 s each on 16 vCPUs (AMD EPYC).", "HSE06 band edges of a bulk crystal in our DFT code, 2 runs (2 to 14 atoms): 7 to 8 s each on 16 vCPUs (AMD EPYC, Intel Xeon)."]}